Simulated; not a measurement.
{"series": "Cr in conducting carbides, between the sites", "what_changes": "the host", "about": "These values are gathered from the members' own records, and the series may have further members that aren't given here. A pair of members is compared in the methods that have both. The methods disagree on it if two put it in opposite orders, each by more than any stated margin, and it's otherwise too close to tell if one is within that margin. Signs are counted likewise. A percentage is null where the mean size is within the margin. Agreement between methods doesn't show that they're right.", "quantities": [{"quantity": "the solution energy from the guest's element, in eV", "methods_and_checks": [{"for": ["TiC", "Ti₂AlC", "Ti₃SiC₂", "V₂AlC", "ZrC", "NbC", "Mo₂C", "hexagonal MoC", "HfC", "TaC", "Ta₂AlC", "Ta₂C", "WC", "W₂C"], "about": "Calculated in the DFT code at 0 K, at r²SCAN's structures, which began from a learned potential's search. The other methods are single points. These solution energies haven't been checked against measurements."}, {"for": ["VC"], "about": "The other methods are single points. These solution energies haven't been checked against measurements."}], "members": [{"member": "TiC", "r²SCAN": 6.71, "PBEsol": 6.74, "RPBE": 6.29, "optB86b-vdW": 6.59}, {"member": "Ti₂AlC", "r²SCAN": 2.0, "PBEsol": 2.36, "RPBE": 2.1, "optB86b-vdW": 2.23}, {"member": "Ti₃SiC₂", "r²SCAN": 2.02, "PBEsol": 2.01, "RPBE": 1.88, "optB86b-vdW": 2.02}, {"member": "VC"}, {"member": "V₂AlC", "r²SCAN": 4.2, "PBEsol": 4.06, "RPBE": 3.84, "optB86b-vdW": 3.85}, {"member": "ZrC", "r²SCAN": 6.13, "PBEsol": 6.16, "RPBE": 5.88, "optB86b-vdW": 6.11}, {"member": "NbC", "note": "Its own record lists a doubt.", "r²SCAN": 5.97, "PBEsol": 5.89, "RPBE": 5.68, "optB86b-vdW": 5.78}, {"member": "Mo₂C", "r²SCAN": 4.48, "PBEsol": 4.19, "RPBE": 4.23, "optB86b-vdW": 4.05}, {"member": "hexagonal MoC", "r²SCAN": 6.76, "PBEsol": 6.28, "RPBE": 6.32, "optB86b-vdW": 6.33}, {"member": "HfC", "r²SCAN": 7.11, "PBEsol": 7.02, "RPBE": 6.69, "optB86b-vdW": 6.95}, {"member": "TaC", "r²SCAN": 7.33, "PBEsol": 7.08, "RPBE": 6.95, "optB86b-vdW": 6.98}, {"member": "Ta₂AlC", "r²SCAN": 2.62, "PBEsol": 2.59, "RPBE": 2.47, "optB86b-vdW": 2.47}, {"member": "Ta₂C", "r²SCAN": 5.45, "PBEsol": 4.86, "RPBE": 4.95, "optB86b-vdW": 4.83}, {"member": "WC", "r²SCAN": 7.9, "PBEsol": 7.67, "RPBE": 7.53, "optB86b-vdW": 7.54}, {"member": "W₂C", "r²SCAN": 4.33, "PBEsol": 4.06, "RPBE": 4.12, "optB86b-vdW": 3.9}]}, {"quantity": "the migration barrier as an interstitial, along the easiest direction, in eV", "methods_and_checks": [{"for": ["TiC", "Ti₂AlC", "Ti₃SiC₂", "V₂AlC", "ZrC", "NbC", "Mo₂C", "hexagonal MoC", "HfC", "TaC", "Ta₂AlC", "Ta₂C", "WC", "W₂C"], "about": "Calculated in the DFT code at 0 K, at r²SCAN's structures, which began from a learned potential's search. The other methods are single points. Interstitials' barriers in compounds haven't been checked against measurements."}, {"for": ["VC"], "about": "The other methods are single points. Interstitials' barriers in compounds haven't been checked against measurements."}], "members": [{"member": "TiC", "r²SCAN": 0.88, "PBEsol": 0.58, "RPBE": 0.73, "optB86b-vdW": 0.63}, {"member": "Ti₂AlC", "r²SCAN": 0.24, "PBEsol": 0.28, "RPBE": 0.23, "optB86b-vdW": 0.27}, {"member": "Ti₃SiC₂", "r²SCAN": 0.64, "PBEsol": 1.08, "RPBE": 0.85, "optB86b-vdW": 1.06}, {"member": "VC"}, {"member": "V₂AlC", "r²SCAN": 0.48, "PBEsol": 0.46, "RPBE": 0.45, "optB86b-vdW": 0.46}, {"member": "ZrC", "r²SCAN": 1.48, "PBEsol": 1.18, "RPBE": 1.27, "optB86b-vdW": 1.2}, {"member": "NbC", "note": "Its own record lists a doubt.", "r²SCAN": 1.34, "PBEsol": 1.24, "RPBE": 1.26, "optB86b-vdW": 1.25}, {"member": "Mo₂C", "r²SCAN": 0.87, "PBEsol": 0.96, "RPBE": 0.82, "optB86b-vdW": 0.93}, {"member": "hexagonal MoC", "r²SCAN": 1.65, "PBEsol": 1.66, "RPBE": 1.53, "optB86b-vdW": 1.6}, {"member": "HfC", "r²SCAN": 1.5, "PBEsol": 1.27, "RPBE": 1.36, "optB86b-vdW": 1.28}, {"member": "TaC", "r²SCAN": 1.29, "PBEsol": 1.22, "RPBE": 1.22, "optB86b-vdW": 1.21}, {"member": "Ta₂AlC", "r²SCAN": 0.51, "PBEsol": 0.78, "RPBE": 0.67, "optB86b-vdW": 0.79}, {"member": "Ta₂C", "r²SCAN": 2.92, "PBEsol": 2.97, "RPBE": 2.88, "optB86b-vdW": 2.89}, {"member": "WC", "r²SCAN": 2.92, "PBEsol": 2.5, "RPBE": 2.65, "optB86b-vdW": 2.64}, {"member": "W₂C", "r²SCAN": 1.15, "PBEsol": 1.17, "RPBE": 1.08, "optB86b-vdW": 1.12}]}]}